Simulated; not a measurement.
{"series": "Single impacts of Ar at 35 eV on bare faces of the class: group IV, along the normal, aimed at a point 0.1 Å from the highest atom of the first element in the host's formula", "what_changes": "the material or face, and with it the cell", "about": "These values are gathered from the members' own records, and the series may have further members that aren't given here. A pair of members is compared in the methods that have both. The methods disagree on it if two put it in opposite orders, each by more than any stated margin, and it's otherwise too close to tell if one is within that margin. Signs are counted likewise. A percentage is null where the mean size is within the margin. Agreement between methods doesn't show that they're right.", "quantities": [{"quantity": "the share of its energy that the projectile takes away, in %", "methods_and_checks": ["Each value is from one trajectory of a neutral atom into a slab at rest, by Born–Oppenheimer dynamics in VASP in the functional that is named. It hasn't been checked against measurements. The periodic cells are small, which can change what leaves and the damage. Such cells were tested against much larger ones with Ar, on a learned potential. Where either cell lost an atom off its top, both lost as many in about 70%. The counts of broken bonds differed by 28% of their mean. Bonds are judged by distance."], "members": [{"member": "bare Si(100), with buckled dimers (p(2×2))", "note": "In r²SCAN: The Ar is reflected, and keeps 1.11 eV (3.2% of its energy). Nothing else leaves within 459 fs. Once relaxed, atoms of the slab that have moved by over 1 Å: 4 Si (the deepest began 5.5 Å beneath the host's top), of which 3 took a like atom's place. The furthest move is 4.54 Å. Bonds between its remaining atoms that are broken: 11 Si–Si. New ones: 18 Si–Si (2.26 to 2.76 Å). Its own record lists a doubt.", "r²SCAN": 3.2}, {"member": "bare Si₀.₅Ge₀.₅(100), with buckled dimers (p(2×2))", "note": "In r²SCAN: The Ar is reflected, and keeps 1.75 eV (5.0% of its energy). Nothing else leaves within 321 fs. The impact reaches the slab's back, so the slab wasn't relaxed. Its own record lists a doubt.", "r²SCAN": 5.0}]}, {"quantity": "the projectile's greatest depth beneath the host's highest atom, in Å", "methods_and_checks": ["Each value is from one trajectory of a neutral atom into a slab at rest, by Born–Oppenheimer dynamics in VASP in the functional that is named. It hasn't been checked against measurements."], "members": [{"member": "bare Si(100), with buckled dimers (p(2×2))", "note": "Its own record lists a doubt.", "r²SCAN": 0.31}, {"member": "bare Si₀.₅Ge₀.₅(100), with buckled dimers (p(2×2))", "note": "Its own record lists a doubt.", "r²SCAN": 0.1}]}, {"quantity": "the greatest kinetic energy of any of the slab's atoms, in eV", "methods_and_checks": ["Each value is from one trajectory of a neutral atom into a slab at rest, by Born–Oppenheimer dynamics in VASP in the functional that is named. It hasn't been checked against measurements."], "members": [{"member": "bare Si(100), with buckled dimers (p(2×2))", "note": "Its own record lists a doubt.", "r²SCAN": 28.23}, {"member": "bare Si₀.₅Ge₀.₅(100), with buckled dimers (p(2×2))", "note": "Its own record lists a doubt.", "r²SCAN": 26.78}]}, {"quantity": "the potential energy at the step with the greatest force on the projectile, in eV", "methods_and_checks": ["Single points in VASP on structures from one r²SCAN trajectory for each member, counted from the slab at rest and the projectile far away. All the methods share those structures, and what an impact leaves is partly chance, so their agreement doesn't make a jump between members a trend. No such energy has been checked against a measurement."], "members": [{"member": "bare Si(100), with buckled dimers (p(2×2))", "note": "Its own record lists a doubt.", "r²SCAN": 13.77, "r²SCAN+rVV10": 13.63, "PBEsol": 13.24, "RPBE": 14.29, "HSE06": 13.96}, {"member": "bare Si₀.₅Ge₀.₅(100), with buckled dimers (p(2×2))", "note": "Its own record lists a doubt.", "r²SCAN": 16.82, "r²SCAN+rVV10": 16.68, "PBEsol": 16.28, "RPBE": 17.43}], "agreement": {"margin": 0.2, "all methods": {"on_each_member's_sign": {"agree": 2, "disagree": 0}, "on_each_pair's_order": {"agree": 1, "disagree": 0}}, "r²SCAN+rVV10 against r²SCAN": {"on_each_member's_sign": {"agree": 2, "disagree": 0}, "on_each_pair's_order": {"agree": 1, "disagree": 0}, "mean_difference": -0.14, "mean_absolute_difference_as_percent_of_the_mean_size": 0.9, "mean_absolute_difference_in_changes_between_members_as_percent_of_their_mean_size": 0.0}, "PBEsol against r²SCAN": {"on_each_member's_sign": {"agree": 2, "disagree": 0}, "on_each_pair's_order": {"agree": 1, "disagree": 0}, "mean_difference": -0.535, "mean_absolute_difference_as_percent_of_the_mean_size": 3.5, "mean_absolute_difference_in_changes_between_members_as_percent_of_their_mean_size": 0.3}, "RPBE against r²SCAN": {"on_each_member's_sign": {"agree": 2, "disagree": 0}, "on_each_pair's_order": {"agree": 1, "disagree": 0}, "mean_difference": 0.565, "mean_absolute_difference_as_percent_of_the_mean_size": 3.7, "mean_absolute_difference_in_changes_between_members_as_percent_of_their_mean_size": 3.0}}}]}